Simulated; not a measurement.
{"series": "Reactions with SiCl4 in the gas: exchange of ligands, by its Si–Cl, at a precursor's N(CH3)2", "what_changes": "the precursor, which may be a fragment of one or the product of its earlier exchanges, and may never have been made", "about": "These values are gathered from the members' own records, and the series may have further members that aren't given here. A pair of members is compared in the methods that have both. The methods disagree on it if two put it in opposite orders, each by more than any stated margin, and it's otherwise too close to tell if one is within that margin. Signs are counted likewise. A percentage is null where the mean size is within the margin. Agreement between methods doesn't show that they're right.", "quantities": [{"quantity": "the reaction's enthalpy at 298 K, in kJ/mol", "methods_and_checks": ["Single points in def2-TZVPD in PySCF, on ωB97X-D3(BJ) structures (or in a few cases ωB97X-V's) that the learned potential OrbMol-v2 proposed, with harmonic thermal terms. Each is one reaction of free molecules in the gas, which was listed by rule, and the pair may react faster in another way. Against measurements on small molecules, ωB97M-V missed three of our five marks. Its reaction enthalpies are off by 7 kJ/mol on average (8%) in 27 cases with no transition metal, which passed, and by 20 (24%) in 14 with one, which missed. Its 16 rates of abstraction are off threefold on average, which passed. Its 12 other rates are off twentyfold, and their changes between like cases by 106%, which missed. The worst are its only two of transition metals: Ti(NMe2)4 with NH3 is ten million times too slow, for no known reason, and Fe(CO)4 with H2, which changes spin, 20,000 times too fast. Its 20 activation energies are off by 7 kJ/mol (42%), which missed. In that order CCSD(T), which lacks that Ti case, is off by 6%, 16%, elevenfold, eightfold and 21%. Four more cases have no calculated rate. Nearly all the rates are of silanes and germanes, and none is of Mo, W, Ru, Rh or Ir, nor of an exchange between centres, a silylation, an addition to an oxo or a transfer of O."], "members": [{"member": "Hf(N(CH3)2)4 + SiCl4 → Hf(N(CH3)2)3Cl + SiCl3N(CH3)2", "note": "Its own record has doubts.", "ωB97M-V": -108.1, "PW6B95-D3(BJ)": -108.7, "PBE0-D3(BJ)": -106.8, "r²SCAN-D4": -107.6}, {"member": "Mo(N(CH3)2)4 + SiCl4 → Mo(N(CH3)2)3Cl + SiCl3N(CH3)2", "ωB97M-V": -57.3, "PW6B95-D3(BJ)": -58.5, "PBE0-D3(BJ)": -54.7, "r²SCAN-D4": -54.1}, {"member": "Ti(N(CH3)2)4 + SiCl4 → Ti(N(CH3)2)3Cl + SiCl3N(CH3)2", "note": "Its own record has doubts.", "ωB97M-V": -99.3, "PW6B95-D3(BJ)": -100.3, "PBE0-D3(BJ)": -97.8, "r²SCAN-D4": -98.8}], "agreement": {"margin": 4.0, "all methods": {"on_each_member's_sign": {"agree": 3, "disagree": 0}, "on_each_pair's_order": {"agree": 3, "disagree": 0}}, "PW6B95-D3(BJ) against ωB97M-V": {"on_each_member's_sign": {"agree": 3, "disagree": 0}, "on_each_pair's_order": {"agree": 3, "disagree": 0}, "mean_difference": -0.933, "mean_absolute_difference_as_percent_of_the_mean_size": 1.1, "mean_absolute_difference_in_changes_between_members_as_percent_of_their_mean_size": 1.2}, "PBE0-D3(BJ) against ωB97M-V": {"on_each_member's_sign": {"agree": 3, "disagree": 0}, "on_each_pair's_order": {"agree": 3, "disagree": 0}, "mean_difference": 1.8, "mean_absolute_difference_as_percent_of_the_mean_size": 2.0, "mean_absolute_difference_in_changes_between_members_as_percent_of_their_mean_size": 2.6}, "r²SCAN-D4 against ωB97M-V": {"on_each_member's_sign": {"agree": 3, "disagree": 0}, "on_each_pair's_order": {"agree": 3, "disagree": 0}, "mean_difference": 1.4, "mean_absolute_difference_as_percent_of_the_mean_size": 1.6, "mean_absolute_difference_in_changes_between_members_as_percent_of_their_mean_size": 5.3}}}, {"quantity": "the enthalpy of the fastest path's highest saddle over the free reactants at 298 K, in kJ/mol", "methods_and_checks": ["Single points in def2-TZVPD in PySCF, on ωB97X-D3(BJ) structures (or in a few cases ωB97X-V's) that the learned potential OrbMol-v2 proposed, with harmonic thermal terms. Each is one reaction of free molecules in the gas, which was listed by rule, and the pair may react faster in another way. Against measurements on small molecules, ωB97M-V missed three of our five marks. Its reaction enthalpies are off by 7 kJ/mol on average (8%) in 27 cases with no transition metal, which passed, and by 20 (24%) in 14 with one, which missed. Its 16 rates of abstraction are off threefold on average, which passed. Its 12 other rates are off twentyfold, and their changes between like cases by 106%, which missed. The worst are its only two of transition metals: Ti(NMe2)4 with NH3 is ten million times too slow, for no known reason, and Fe(CO)4 with H2, which changes spin, 20,000 times too fast. Its 20 activation energies are off by 7 kJ/mol (42%), which missed. In that order CCSD(T), which lacks that Ti case, is off by 6%, 16%, elevenfold, eightfold and 21%. Four more cases have no calculated rate. Nearly all the rates are of silanes and germanes, and none is of Mo, W, Ru, Rh or Ir, nor of an exchange between centres, a silylation, an addition to an oxo or a transfer of O."], "members": [{"member": "Hf(N(CH3)2)4 + SiCl4 → Hf(N(CH3)2)3Cl + SiCl3N(CH3)2", "note": "Its own record has doubts.", "ωB97M-V": -57.6, "PW6B95-D3(BJ)": -66.6, "PBE0-D3(BJ)": -49.8, "r²SCAN-D4": -43.4}, {"member": "Ti(N(CH3)2)4 + SiCl4 → Ti(N(CH3)2)3Cl + SiCl3N(CH3)2", "note": "Its own record has doubts.", "ωB97M-V": -9.2, "PW6B95-D3(BJ)": -22.6, "PBE0-D3(BJ)": -4.6, "r²SCAN-D4": 0.9}], "agreement": {"margin": 4.0, "all methods": {"on_each_member's_sign": {"agree": 1, "disagree": 0, "too_close_to_tell": 1}, "on_each_pair's_order": {"agree": 1, "disagree": 0}}, "PW6B95-D3(BJ) against ωB97M-V": {"on_each_member's_sign": {"agree": 2, "disagree": 0}, "on_each_pair's_order": {"agree": 1, "disagree": 0}, "mean_difference": -11.2, "mean_absolute_difference_as_percent_of_the_mean_size": 33.5, "mean_absolute_difference_in_changes_between_members_as_percent_of_their_mean_size": 9.1}, "PBE0-D3(BJ) against ωB97M-V": {"on_each_member's_sign": {"agree": 2, "disagree": 0}, "on_each_pair's_order": {"agree": 1, "disagree": 0}, "mean_difference": 6.2, "mean_absolute_difference_as_percent_of_the_mean_size": 18.6, "mean_absolute_difference_in_changes_between_members_as_percent_of_their_mean_size": 6.6}, "r²SCAN-D4 against ωB97M-V": {"on_each_member's_sign": {"agree": 1, "disagree": 0, "too_close_to_tell": 1}, "on_each_pair's_order": {"agree": 1, "disagree": 0}, "mean_difference": 12.2, "mean_absolute_difference_as_percent_of_the_mean_size": 36.4, "mean_absolute_difference_in_changes_between_members_as_percent_of_their_mean_size": 8.5}}}]}